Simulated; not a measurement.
{"series": "Adsorption of AcOH on the Cl-ended (100) faces of Si and Ge", "what_changes": "the share of Ge", "about": "These values are gathered from the members' own records, and the series may have further members that aren't given here. A pair of members is compared in the methods that have both. The methods disagree on it if two put it in opposite orders, each by more than any stated margin, and it's otherwise too close to tell if one is within that margin. Signs are counted likewise. A percentage is null where the mean size is within the margin. Agreement between methods doesn't show that they're right.", "quantities": [{"quantity": "adsorption energy, in eV", "methods_and_checks": ["Plane-wave PAW DFT, with one adsorbate in a periodic slab's cell. A learned potential proposed the poses, r²SCAN+rVV10 relaxed the best, and the other functionals took its lowest structure, which they relaxed again on metals and left as it was elsewhere, so another form may be lower in them. Each value is for the lowest structure found in which the adsorbate stays whole, counted from the clean slab and the free adsorbate, and is negative for binding. A member that reacted in every start, or in effect in its lowest structure, is missing. Reactions weren't searched for and no barrier was calculated, so a member with no remark on a lower product may be only metastable too. Members can also differ in their cell, as each one's coverage shows, and unlike surfaces in their slab's thickness and in how fully they're ended."], "members": [{"member": "Si(100)-(2×1), with one Cl on each dimer atom", "note": "0.8 per nm²; no bond to the surface; its class is unchecked against measurements", "r²SCAN+rVV10": -0.3, "rev-vdW-DF2": -0.22, "RPBE-D3": -0.09, "HSE06-D3": -0.22, "ωB97M-V": -0.39}, {"member": "Si₀.₅Ge₀.₅(100)-(2×1), with one Cl on each dimer atom", "note": "0.8 per nm²; hydrogen-bonded; its class is unchecked against measurements", "r²SCAN+rVV10": -0.47, "rev-vdW-DF2": -0.38, "RPBE-D3": -0.27, "HSE06-D3": -0.39, "ωB97M-V": -0.54}, {"member": "Ge(100)-(2×1), with one Cl on each dimer atom", "note": "0.8 per nm²; no bond to the surface; its class is unchecked against measurements", "r²SCAN+rVV10": -0.54, "rev-vdW-DF2": -0.44, "RPBE-D3": -0.34, "HSE06-D3": -0.45, "ωB97M-V": -0.6}], "agreement": {"margin": 0.05, "all methods": {"on_each_member's_sign": {"agree": 3, "disagree": 0}, "on_each_pair's_order": {"agree": 3, "disagree": 0}}, "rev-vdW-DF2 against r²SCAN+rVV10": {"on_each_member's_sign": {"agree": 3, "disagree": 0}, "on_each_pair's_order": {"agree": 3, "disagree": 0}, "mean_difference": 0.09, "mean_absolute_difference_as_percent_of_the_mean_size": 20.6, "mean_absolute_difference_in_changes_between_members_as_percent_of_their_mean_size": 8.3}, "RPBE-D3 against r²SCAN+rVV10": {"on_each_member's_sign": {"agree": 3, "disagree": 0}, "on_each_pair's_order": {"agree": 3, "disagree": 0}, "mean_difference": 0.203, "mean_absolute_difference_as_percent_of_the_mean_size": 46.6, "mean_absolute_difference_in_changes_between_members_as_percent_of_their_mean_size": 4.2}, "HSE06-D3 against r²SCAN+rVV10": {"on_each_member's_sign": {"agree": 3, "disagree": 0}, "on_each_pair's_order": {"agree": 3, "disagree": 0}, "mean_difference": 0.0833, "mean_absolute_difference_as_percent_of_the_mean_size": 19.1, "mean_absolute_difference_in_changes_between_members_as_percent_of_their_mean_size": 4.2}, "ωB97M-V against r²SCAN+rVV10": {"on_each_member's_sign": {"agree": 3, "disagree": 0}, "on_each_pair's_order": {"agree": 3, "disagree": 0}, "mean_difference": -0.0733, "mean_absolute_difference_as_percent_of_the_mean_size": 16.8, "mean_absolute_difference_in_changes_between_members_as_percent_of_their_mean_size": 12.5}}}]}